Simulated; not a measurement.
{"series": "The (111) films of CoSi2 (fluorite) with both faces ending in Si that, as cut, lies 1.53 Å above the next layer, of Si", "what_changes": "the thickness", "about": "These values are gathered from the members' own records, and the series may have further members that aren't given here. A pair of members is compared in the methods that have both. The methods disagree on it if two put it in opposite orders, each by more than any stated margin, and it's otherwise too close to tell if one is within that margin. Signs are counted likewise. A percentage is null where the mean size is within the margin. Agreement between methods doesn't show that they're right.", "quantities": [{"quantity": "the ballistic conductance per area along [10-1], in 1/(fΩ m²)", "methods_and_checks": ["Plane-wave DFT in VASP, for perfect, free-standing cuts through the crystal, relaxed in r²SCAN in their shortest repeat, and scaled to each other method's lattice. Sizes are nominal. The ballistic conductance counts the open channels at 300 K, and isn't a resistivity. It hasn't been checked against measurements."], "members": [{"member": "0.51 nm, of CoSi4", "r²SCAN": 0.861, "PBEsol": 0.993, "RPBE": 0.853}, {"member": "0.82 nm, of Co2Si6", "r²SCAN": 0.604, "PBEsol": 0.628, "RPBE": 0.592}, {"member": "1.12 nm, of Co3Si8", "r²SCAN": 0.707, "PBEsol": 0.737, "RPBE": 0.68}, {"member": "1.74 nm, of Co5Si12", "r²SCAN": 0.713, "PBEsol": 0.749, "RPBE": 0.706}, {"member": "2.97 nm, of Co9Si20", "r²SCAN": 0.741, "PBEsol": 0.76, "RPBE": 0.727}], "agreement": {"margin": 0.02, "all methods": {"on_each_member's_sign": {"agree": 5, "disagree": 0}, "on_each_pair's_order": {"agree": 8, "disagree": 0, "too_close_to_tell": 2}}, "PBEsol against r²SCAN": {"on_each_member's_sign": {"agree": 5, "disagree": 0}, "on_each_pair's_order": {"agree": 8, "disagree": 0, "too_close_to_tell": 2}, "mean_difference": 0.0482, "mean_absolute_difference_as_percent_of_the_mean_size": 6.6, "mean_absolute_difference_in_changes_between_members_as_percent_of_their_mean_size": 43.4}, "RPBE against r²SCAN": {"on_each_member's_sign": {"agree": 5, "disagree": 0}, "on_each_pair's_order": {"agree": 9, "disagree": 0, "too_close_to_tell": 1}, "mean_difference": -0.0136, "mean_absolute_difference_as_percent_of_the_mean_size": 1.9, "mean_absolute_difference_in_changes_between_members_as_percent_of_their_mean_size": 8.4}}}, {"quantity": "the ballistic conductance per area along [1-21], in 1/(fΩ m²)", "methods_and_checks": ["Plane-wave DFT in VASP, for perfect, free-standing cuts through the crystal, relaxed in r²SCAN in their shortest repeat, and scaled to each other method's lattice. Sizes are nominal. The ballistic conductance counts the open channels at 300 K, and isn't a resistivity. It hasn't been checked against measurements."], "members": [{"member": "0.51 nm, of CoSi4", "r²SCAN": 0.867, "PBEsol": 0.994, "RPBE": 0.856}, {"member": "0.82 nm, of Co2Si6", "r²SCAN": 0.63, "PBEsol": 0.66, "RPBE": 0.619}, {"member": "1.12 nm, of Co3Si8", "r²SCAN": 0.708, "PBEsol": 0.74, "RPBE": 0.681}, {"member": "1.74 nm, of Co5Si12", "r²SCAN": 0.718, "PBEsol": 0.757, "RPBE": 0.714}, {"member": "2.97 nm, of Co9Si20", "r²SCAN": 0.739, "PBEsol": 0.76, "RPBE": 0.726}], "agreement": {"margin": 0.02, "all methods": {"on_each_member's_sign": {"agree": 5, "disagree": 0}, "on_each_pair's_order": {"agree": 7, "disagree": 0, "too_close_to_tell": 3}}, "PBEsol against r²SCAN": {"on_each_member's_sign": {"agree": 5, "disagree": 0}, "on_each_pair's_order": {"agree": 7, "disagree": 0, "too_close_to_tell": 3}, "mean_difference": 0.0498, "mean_absolute_difference_as_percent_of_the_mean_size": 6.8, "mean_absolute_difference_in_changes_between_members_as_percent_of_their_mean_size": 43.8}, "RPBE against r²SCAN": {"on_each_member's_sign": {"agree": 5, "disagree": 0}, "on_each_pair's_order": {"agree": 8, "disagree": 0, "too_close_to_tell": 2}, "mean_difference": -0.0132, "mean_absolute_difference_as_percent_of_the_mean_size": 1.8, "mean_absolute_difference_in_changes_between_members_as_percent_of_their_mean_size": 9.5}}}, {"quantity": "the excess energy over the bulk and any surplus element, for the nominal surface, as a mean of both faces, in J/m²", "methods_and_checks": ["Plane-wave DFT in VASP, for perfect, free-standing cuts through the crystal, relaxed in r²SCAN in their shortest repeat, and scaled to each other method's lattice. Sizes are nominal. The ballistic conductance counts the open channels at 300 K, and isn't a resistivity. It hasn't been checked against measurements."], "members": [{"member": "0.51 nm, of CoSi4", "r²SCAN": 1.99, "PBEsol": 1.86, "RPBE": 1.6}, {"member": "0.82 nm, of Co2Si6", "r²SCAN": 2.03, "PBEsol": 1.89, "RPBE": 1.64}, {"member": "1.12 nm, of Co3Si8", "r²SCAN": 2.09, "PBEsol": 1.95, "RPBE": 1.68}, {"member": "1.74 nm, of Co5Si12", "r²SCAN": 2.05, "PBEsol": 1.92, "RPBE": 1.66}, {"member": "2.97 nm, of Co9Si20", "r²SCAN": 2.06, "PBEsol": 1.92, "RPBE": 1.66}], "agreement": {"margin": 0.03, "all methods": {"on_each_member's_sign": {"agree": 5, "disagree": 0}, "on_each_pair's_order": {"agree": 4, "disagree": 0, "too_close_to_tell": 6}}, "PBEsol against r²SCAN": {"on_each_member's_sign": {"agree": 5, "disagree": 0}, "on_each_pair's_order": {"agree": 4, "disagree": 0, "too_close_to_tell": 6}, "mean_difference": -0.136, "mean_absolute_difference_as_percent_of_the_mean_size": 6.7, "mean_absolute_difference_in_changes_between_members_as_percent_of_their_mean_size": 13.0}, "RPBE against r²SCAN": {"on_each_member's_sign": {"agree": 5, "disagree": 0}, "on_each_pair's_order": {"agree": 5, "disagree": 0, "too_close_to_tell": 5}, "mean_difference": -0.396, "mean_absolute_difference_as_percent_of_the_mean_size": 19.4, "mean_absolute_difference_in_changes_between_members_as_percent_of_their_mean_size": 21.7}}}]}